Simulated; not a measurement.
{"material": "R-3c Ba₃W₂O₉(11-23) on Fm-3m K₂Se(110)", "family": "junctions of semiconductors and insulators", "design": {"substrate": "K2Se", "film": "Ba3W2O9", "fit": 1}, "method": "One abrupt interface between two stoichiometric slabs in vacuum, at 0 K, with the film strained to the substrate. Indices are on the axes of each space group's standard setting. Each crystal was relaxed beforehand in r²SCAN+rVV10 in VASP. The learned potential PET-MAD ranked its faces and endings, and with D3 chose the arrangement, and but for magnetic metals and some other magnets set the film's thinning and inner displacements and each slab's far face, which DFT holds as they are. r²SCAN+rVV10 in our DFT code (PAW, 480 eV, dipole correction) relaxed up to 6 Å on each side of the interface, and the same atoms of each slab alone, for up to three pairs of endings. The values are those of the pair with the highest work of separation less the cost of its two cuts, which is the potential's less what the bare slabs gain in DFT. Band edges are those of the unstrained bulk crystals in HSE06, plus any spin–orbit shift from r²SCAN in VASP, lined up by the atoms' potentials in each slab's middle, and followed to the interface along any field there.", "check_against_measurements": {"summary": "The valence offsets were compared with published measurements on 103 pairs, whatever face was measured, and the conduction offsets on 40, many of them derived from measured gaps. They were 0.91 and 0.93 eV off (root mean square). Half of the valence offsets were within 0.38 eV, but 19 missed by over 1 eV, and the worst by 3.9 eV. Sorted afterwards, those with a face that is said to be made neutral by a partly filled plane, or with a warning of a field, did no better than predicting no change, and those with a gap of over 6 eV were about 1.2 eV off. The work and the dipole are unchecked. About a fifth of the library was added after this comparison: most of its magnets, ordered alloys and semimetals, every crystal of over 24 atoms, and those with Pr, Nd or a noble gas.", "properties": {"valence offset": {"bar": "missed, with a mean error in a change of 0.92 eV, against a bar of 0.35 and 1.76 for predicting no change", "least_change_taken_as_resolved": "0.95 eV"}, "conduction offset": {"bar": "missed, with a mean error in a change of 0.70 eV, against a bar of 0.35 and 1.42 for predicting no change", "least_change_taken_as_resolved": "0.95 eV"}}}, "known_limit": "Our DFT code often warns that a k-mesh, which is shifted off Γ, lacks the crystal's symmetry. For 107 bulk crystals with that warning, the HSE06 gaps were within 0.1 eV of VASP's. Its effect on the slabs is untested.", "warnings": ["Only those faces of Ba₃W₂O₉ that have small cells were tried, so it may have one of lower energy.", "Nothing tests how far the two crystals would react in time, or whether this interface could be grown. Other faces, endings or oxygen contents can give very different values."], "caution": "Some of these results are doubtful; see the notes after them.", "substrate": {"formula": "K2Se", "space_group": "Fm-3m", "lattice_lengths_A": [7.636, 7.636, 7.636], "face": "(110)", "cells_in_the_ending": 1, "outer_planes_before_relaxing": "K₂Se, K₂Se at 2.7 Å", "on_the_relaxed_bare_face": "each element's outermost atom lies at a depth of 0.0 Å for K and 0.1 Å for Se", "hse06_gap_eV": 2.96, "r2scan_rvv10_gap_without_spin_orbit_coupling_eV": 2.48, "spin_orbit_coupling_included": true, "bare_ionisation_energy_eV": 4.55, "bare_electron_affinity_eV": 1.59}, "film": {"formula": "Ba3W2O9", "space_group": "R-3c", "lattice_lengths_A": [10.1, 10.1, 13.839], "face": "(11-23)", "cells_in_the_ending": 1, "outer_planes_before_relaxing": "O, WO₅ at 0.7 Å, Ba₃WO₃ at 1.8 Å, Ba₃WO₃ at 2.3 Å (the cut goes through a plane of WO₆, and leaves it partly filled, with O)", "on_the_relaxed_bare_face": "each element's outermost atom lies at a depth of 0.0 Å for O, 1.1 Å for W and 1.5 Å for Ba", "note": "The lattice lengths are the unstrained crystal's, and the bare levels the strained film's.", "hse06_gap_eV": 4.92, "r2scan_rvv10_gap_without_spin_orbit_coupling_eV": 3.89, "spin_orbit_coupling_included": true, "bare_ionisation_energy_eV": 7.32, "bare_electron_affinity_eV": 2.4}, "fit": "1 cell of Ba₃W₂O₉(11-23) on 3 of K₂Se(110), with [01-1-1] along [001], in 123.7 Å² and 231 atoms; the film is strained by +3.8% and −0.4% in the plane and −1.2% along its normal", "values": {"valence_offset_eV": -2.27, "conduction_offset_eV": -0.3, "work_of_separation_J_per_m2": 0.57, "shortest_distance_across_A": 2.58, "interface_dipole_eV": 0.5, "alignment": "staggered (type II), with the lower conduction edge in Ba₃W₂O₉ and the higher valence edge in K₂Se"}, "standard_errors": {}, "definitions": {"valence_offset_eV": "The film's valence edge less the substrate's.", "conduction_offset_eV": "The film's conduction edge less the substrate's.", "work_of_separation_J_per_m2": "The energy to part the interface into two relaxed slabs, with the film still strained.", "shortest_distance_across_A": "The shortest distance between an atom of the substrate and one of the film.", "interface_dipole_eV": "How far joining raises the film's levels against the substrate's, from where a common vacuum level puts them."}, "search": ["the learned potential PET-MAD, with D3's dispersion, relaxed 32 placings, and has a work of separation of 0.65 J/m² for this one", "K₂Se ends, before relaxing and in one cell of its face, in K₂Se, K₂Se at 2.7 Å", "Ba₃W₂O₉ ends, before relaxing and in one cell of its face, in O, WO₅ at 0.7 Å, Ba₃WO₃ at 1.8 Å, Ba₃WO₃ at 2.3 Å (the cut goes through a plane of WO₆, and leaves it partly filled, with O)"], "other_endings": [], "bonding": "shortest distance across 2.58 Å (O–K, the film's atom first); contacts within 1.17 times their covalent radii and 0.7 Å of both atoms' shortest: O–K 8.1 per nm² at 2.58–3.07 Å, W–Se 0.8 per nm² at 2.59 Å, Ba–Se 1.6 per nm² at 3.13–3.40 Å, W–K 0.8 per nm² at 3.47 Å", "structure": {"cell_A": [[0.0, 7.636, 0.0], [-16.199, 0.0, 0.0], [0.0, 0.0, 53.76]], "symbols": "K K Se K K Se K K Se K K Se K K Se K K Se K K Se K K Se K K Se K K Se K K Se K K Se K K Se K K Se K K Se K K Se K K Se K K Se K K Se K K Se K K Se O W O O O O O Ba O Ba Ba W O O O O W Ba Ba O Ba O O O O O O W W O O O O O O Ba O Ba Ba W O O O O W Ba Ba O Ba O O O O O O W W O O O O O O Ba O Ba Ba W O O O O W Ba Ba O Ba O O O O O O W W O O O O O O Ba O Ba Ba W O O O O W Ba Ba O Ba O O O O O O W W O O O O O O Ba O Ba Ba W O O O O W Ba Ba O Ba O O O O O O W W O O O O O O Ba O Ba Ba W O O O O W Ba Ba O Ba O O O O O W O", "substrate_atoms": 63, "positions_from_the_learned_potential_A": [[-8.1, 1.77, 7.41], [-8.1, 5.87, 7.41], [-5.41, 7.63, 7.55], [-5.4, 5.72, 10.13], [-10.8, 1.92, 10.12], [-8.11, 3.82, 10.01], [-8.1, 1.91, 12.78], [-8.1, 5.73, 12.78], [-10.8, 0.0, 12.78], [-10.8, 5.73, 15.48], [-5.4, 1.91, 15.48], [-8.1, 3.82, 15.48], [-8.1, 1.91, 18.18], [-8.1, 5.73, 18.18], [-10.8, 0.0, 18.18], [-10.79, 5.62, 20.91], [-10.77, 1.77, 21.02], [-8.09, 3.87, 20.82], [-8.17, 2.17, 23.63], [-7.7, 5.97, 23.65], [-10.61, 7.28, 23.65], [-2.7, 1.77, 7.41], [-2.7, 5.87, 7.41], [-0.01, 7.63, 7.55], [-0.0, 5.72, 10.13], [-5.4, 1.92, 10.12], [-2.71, 3.82, 10.01], [-2.7, 1.91, 12.78], [-2.7, 5.73, 12.78], [-5.4, 0.0, 12.78], [-5.4, 5.73, 15.48], [-0.0, 1.91, 15.48], [-2.7, 3.82, 15.48], [-2.7, 1.91, 18.18], [-2.7, 5.73, 18.18], [-5.4, 0.0, 18.18], [-5.47, 5.89, 20.83], [-5.36, 2.11, 20.76], [-2.75, 3.91, 20.79], [-2.44, 2.29, 23.93], [-3.31, 5.84, 23.38], [-5.41, 0.58, 23.42], [-13.5, 1.77, 7.41], [-13.5, 5.87, 7.41], [-10.81, 7.63, 7.55], [-10.8, 5.72, 10.13], [-0.0, 1.92, 10.12], [-13.51, 3.82, 10.01], [-13.5, 1.91, 12.78], [-13.5, 5.73, 12.78], [0.0, 0.0, 12.78], [0.0, 5.73, 15.48], [-10.8, 1.91, 15.48], [-13.5, 3.82, 15.48], [-13.5, 1.91, 18.18], [-13.5, 5.73, 18.18], [0.0, 0.0, 18.18], [-16.15, 5.56, 20.87], [-0.09, 1.96, 20.82], [-13.46, 3.64, 20.88], [-13.68, 0.85, 23.67], [-13.07, 4.89, 23.9], [-0.54, 7.59, 23.14], [-2.51, 4.67, 46.35], [-2.09, 3.31, 45.29], [-0.32, 3.05, 45.25], [-3.07, 1.85, 45.56], [-13.74, 4.15, 45.25], [-11.0, 5.36, 45.06], [-5.59, 0.2, 44.82], [-3.34, 6.81, 44.93], [-6.82, 5.46, 44.54], [-8.9, 3.98, 43.9], [-14.35, 1.72, 44.16], [-12.43, 4.72, 44.18], [-0.76, 7.59, 44.08], [-11.71, 2.83, 43.99], [-8.13, 0.84, 44.19], [-2.55, 3.96, 43.69], [-6.98, 7.1, 43.77], [-10.53, 7.59, 43.39], [-5.07, 2.36, 43.48], [-13.19, 6.3, 43.62], [-15.82, 5.13, 43.42], [-13.58, 3.79, 42.55], [-11.23, 4.77, 42.41], [-8.43, 6.37, 42.67], [-6.01, 7.63, 42.29], [-0.28, 2.2, 42.4], [-2.87, 1.06, 42.55], [-1.11, 0.58, 42.41], [-11.82, 2.87, 41.92], [-10.07, 2.36, 41.87], [-12.72, 1.29, 41.98], [-7.19, 3.53, 41.86], [-4.65, 4.81, 41.76], [-15.58, 7.34, 41.75], [-1.71, 6.33, 41.83], [-13.2, 5.96, 40.77], [-15.94, 4.83, 40.75], [-2.43, 3.44, 40.7], [-7.82, 0.95, 40.68], [-5.99, 4.26, 40.69], [-10.55, 7.26, 40.68], [-5.12, 2.36, 40.61], [-1.28, 0.68, 40.33], [-12.13, 3.42, 40.22], [-0.47, 6.4, 40.21], [-4.03, 7.24, 40.36], [-14.8, 2.0, 40.16], [-6.75, 5.8, 40.14], [-9.41, 4.77, 40.18], [-7.01, 3.32, 39.11], [-4.67, 4.35, 39.09], [-1.81, 5.86, 39.11], [-15.41, 7.07, 39.09], [-9.93, 1.84, 39.0], [-12.56, 0.67, 39.02], [-10.8, 0.24, 39.0], [-5.24, 2.41, 38.53], [-3.48, 1.98, 38.51], [-6.11, 0.82, 38.54], [-0.63, 3.21, 38.45], [-14.24, 4.43, 38.43], [-9.04, 6.98, 38.42], [-11.37, 5.94, 38.44], [-6.6, 5.58, 37.37], [-9.35, 4.47, 37.4], [-12.04, 3.1, 37.36], [-1.21, 0.64, 37.38], [-15.58, 3.9, 37.32], [-3.92, 6.91, 37.32], [-14.74, 2.0, 37.25], [-10.88, 0.31, 36.93], [-5.5, 3.03, 36.85], [-10.04, 6.04, 36.85], [-13.59, 6.85, 36.83], [-8.22, 1.68, 36.8], [-0.07, 5.47, 36.77], [-2.82, 4.38, 36.81], [-0.38, 2.97, 35.75], [-14.24, 4.0, 35.73], [-11.38, 5.51, 35.74], [-8.79, 6.73, 35.72], [-3.3, 1.49, 35.63], [-5.93, 0.32, 35.66], [-4.17, 7.53, 35.64], [-14.81, 2.06, 35.17], [-13.06, 1.63, 35.15], [-15.68, 0.47, 35.17], [-10.2, 2.86, 35.09], [-7.61, 4.08, 35.06], [-2.41, 6.63, 35.06], [-4.74, 5.59, 35.08], [-16.17, 5.23, 34.01], [-2.72, 4.12, 34.04], [-5.41, 2.75, 33.99], [-10.78, 0.29, 34.01], [-8.95, 3.55, 33.96], [-13.49, 6.56, 33.96], [-8.11, 1.65, 33.88], [-4.25, 7.59, 33.56], [-15.07, 2.68, 33.48], [-3.41, 5.69, 33.49], [-6.96, 6.5, 33.46], [-1.59, 1.33, 33.44], [-9.64, 5.12, 33.41], [-12.39, 4.03, 33.45], [-9.95, 2.62, 32.39], [-7.61, 3.65, 32.37], [-4.75, 5.16, 32.38], [-2.16, 6.38, 32.36], [-12.88, 1.14, 32.27], [-15.5, 7.61, 32.29], [-13.74, 7.18, 32.27], [-8.19, 1.72, 31.8], [-6.43, 1.28, 31.79], [-9.06, 0.12, 31.81], [-3.58, 2.52, 31.72], [-0.98, 3.73, 31.7], [-11.98, 6.28, 31.69], [-14.31, 5.24, 31.71], [-9.56, 4.84, 30.64], [-12.23, 3.8, 30.67], [-15.01, 2.38, 30.68], [-4.23, 7.58, 30.67], [-2.32, 3.2, 30.6], [-6.83, 6.11, 30.47], [-1.48, 1.3, 30.47], [-13.85, 7.25, 30.2], [-8.46, 2.32, 30.12], [-12.99, 5.34, 30.14], [-0.39, 6.21, 30.15], [-11.2, 1.0, 30.14], [-3.04, 4.78, 30.08], [-5.75, 3.63, 30.06], [-3.38, 2.27, 29.06], [-1.05, 3.31, 28.97], [-14.34, 4.8, 29.04], [-11.78, 6.05, 28.97], [-6.25, 0.56, 28.71], [-8.88, 7.17, 28.83], [-7.15, 6.61, 28.76], [-1.71, 1.38, 28.38], [-16.12, 0.98, 28.25], [-2.51, 7.39, 28.44], [-13.1, 2.18, 28.55], [-10.58, 3.32, 28.11], [-5.37, 5.67, 28.13], [-7.72, 4.7, 28.32], [-2.96, 4.65, 27.41], [-5.81, 3.1, 27.21], [-8.46, 2.0, 27.53], [-13.91, 7.27, 27.4], [-12.02, 2.54, 27.12], [-0.26, 5.82, 27.15], [-10.98, 1.04, 26.92], [-7.23, 6.58, 26.68], [-2.06, 2.03, 26.73], [-6.44, 4.69, 26.59], [-10.09, 5.76, 26.76], [-4.67, 0.3, 26.5], [-12.17, 4.16, 26.23], [-15.39, 3.34, 26.96], [-13.42, 1.88, 26.0], [-7.87, 4.08, 25.62], [-5.14, 5.13, 25.44], [-14.86, 6.4, 25.19], [-2.23, 6.64, 25.58], [-0.49, 6.09, 25.33], [-0.71, 4.4, 24.8]], "relaxed_positions_A": [[-8.1, 1.77, 7.41], [-8.1, 5.87, 7.41], [-5.41, 7.63, 7.55], [-5.4, 5.72, 10.13], [-10.8, 1.92, 10.12], [-8.11, 3.82, 10.01], [-8.1, 1.91, 12.78], [-8.1, 5.73, 12.78], [-10.8, 0.0, 12.78], [-10.8, 5.73, 15.48], [-5.4, 1.91, 15.48], [-8.1, 3.82, 15.48], [-8.1, 1.91, 18.18], [-8.1, 5.73, 18.18], [-10.8, 0.0, 18.18], [-10.8, 5.63, 20.87], [-10.75, 1.76, 20.97], [-8.09, 3.89, 20.86], [-8.24, 2.19, 23.6], [-7.66, 5.95, 23.58], [-10.57, 7.24, 23.7], [-2.7, 1.77, 7.41], [-2.7, 5.87, 7.41], [-0.01, 7.63, 7.55], [-0.0, 5.72, 10.13], [-5.4, 1.92, 10.12], [-2.71, 3.82, 10.01], [-2.7, 1.91, 12.78], [-2.7, 5.73, 12.78], [-5.4, 0.0, 12.78], [-5.4, 5.73, 15.48], [0.0, 1.91, 15.48], [-2.7, 3.82, 15.48], [-2.7, 1.91, 18.18], [-2.7, 5.73, 18.18], [-5.4, 0.0, 18.18], [-5.46, 5.89, 20.79], [-5.37, 2.12, 20.74], [-2.73, 3.94, 20.84], [-2.56, 2.42, 23.84], [-3.33, 5.94, 23.37], [-5.45, 0.67, 23.49], [-13.5, 1.77, 7.41], [-13.5, 5.87, 7.41], [-10.81, 7.63, 7.55], [-10.8, 5.72, 10.13], [-0.0, 1.92, 10.12], [-13.51, 3.82, 10.01], [-13.5, 1.91, 12.78], [-13.5, 5.73, 12.78], [0.0, 0.0, 12.78], [0.0, 5.73, 15.48], [-10.8, 1.91, 15.48], [-13.5, 3.82, 15.48], [-13.5, 1.91, 18.18], [-13.5, 5.73, 18.18], [0.0, 0.0, 18.18], [-16.15, 5.64, 20.96], [-0.1, 1.96, 20.83], [-13.48, 3.63, 20.96], [-13.57, 0.89, 23.6], [-13.0, 4.87, 23.91], [-0.51, 7.72, 23.36], [-2.5, 4.65, 46.33], [-2.07, 3.29, 45.27], [-0.31, 3.03, 45.23], [-3.06, 1.83, 45.53], [-13.73, 4.13, 45.23], [-10.99, 5.33, 45.04], [-5.57, 0.18, 44.8], [-3.32, 6.79, 44.91], [-6.8, 5.43, 44.52], [-8.88, 3.95, 43.88], [-14.33, 1.7, 44.14], [-12.42, 4.7, 44.16], [-0.75, 7.57, 44.06], [-11.7, 2.81, 43.97], [-8.12, 0.82, 44.17], [-2.54, 3.93, 43.67], [-6.97, 7.08, 43.74], [-10.52, 7.56, 43.37], [-5.06, 2.34, 43.46], [-13.17, 6.28, 43.6], [-15.8, 5.11, 43.4], [-13.57, 3.77, 42.53], [-11.22, 4.75, 42.38], [-8.41, 6.34, 42.65], [-5.99, 7.61, 42.26], [-0.26, 2.18, 42.37], [-2.86, 1.04, 42.53], [-1.1, 0.56, 42.39], [-11.81, 2.85, 41.9], [-10.06, 2.34, 41.85], [-12.7, 1.26, 41.96], [-7.18, 3.51, 41.84], [-4.64, 4.79, 41.74], [-15.57, 7.32, 41.73], [-1.69, 6.31, 41.8], [-13.19, 5.93, 40.75], [-15.93, 4.81, 40.73], [-2.41, 3.42, 40.67], [-7.81, 0.92, 40.66], [-5.97, 4.24, 40.66], [-10.53, 7.24, 40.66], [-5.1, 2.33, 40.59], [-1.27, 0.66, 40.31], [-12.12, 3.4, 40.2], [-0.46, 6.37, 40.19], [-4.01, 7.21, 40.33], [-14.78, 1.98, 40.14], [-6.74, 5.78, 40.12], [-9.39, 4.75, 40.15], [-6.99, 3.29, 39.09], [-4.66, 4.33, 39.07], [-1.79, 5.84, 39.09], [-15.4, 7.05, 39.06], [-9.92, 1.82, 38.98], [-12.55, 0.65, 39.0], [-10.79, 0.22, 38.98], [-5.23, 2.39, 38.51], [-3.47, 1.96, 38.49], [-6.1, 0.8, 38.52], [-0.62, 3.19, 38.43], [-14.22, 4.41, 38.41], [-9.02, 6.95, 38.4], [-11.36, 5.92, 38.42], [-6.59, 5.55, 37.35], [-9.33, 4.44, 37.38], [-12.02, 3.07, 37.34], [-1.19, 0.61, 37.36], [-15.56, 3.88, 37.3], [-3.9, 6.89, 37.3], [-14.73, 1.97, 37.22], [-10.86, 0.29, 36.91], [-5.49, 3.01, 36.83], [-10.03, 6.02, 36.83], [-13.57, 6.83, 36.8], [-8.2, 1.66, 36.78], [-0.05, 5.45, 36.75], [-2.81, 4.36, 36.79], [-0.37, 2.94, 35.73], [-14.23, 3.98, 35.71], [-11.36, 5.49, 35.72], [-8.77, 6.7, 35.7], [-3.29, 1.47, 35.61], [-5.92, 0.3, 35.64], [-4.16, 7.51, 35.62], [-14.8, 2.04, 35.15], [-13.04, 1.61, 35.13], [-15.67, 0.45, 35.15], [-10.19, 2.84, 35.07], [-7.6, 4.06, 35.04], [-2.39, 6.61, 35.04], [-4.73, 5.57, 35.05], [-16.16, 5.21, 33.98], [-2.71, 4.1, 34.01], [-5.39, 2.72, 33.97], [-10.76, 0.27, 33.99], [-8.93, 3.53, 33.94], [-13.47, 6.54, 33.94], [-8.1, 1.63, 33.86], [-4.23, 7.57, 33.54], [-15.06, 2.66, 33.46], [-3.4, 5.67, 33.47], [-6.94, 6.48, 33.44], [-1.58, 1.31, 33.42], [-9.62, 5.1, 33.39], [-12.38, 4.01, 33.42], [-9.94, 2.59, 32.36], [-7.6, 3.63, 32.34], [-4.74, 5.14, 32.36], [-2.14, 6.35, 32.34], [-12.86, 1.12, 32.25], [-15.49, 7.59, 32.27], [-13.73, 7.16, 32.25], [-8.17, 1.69, 31.78], [-6.41, 1.26, 31.76], [-9.04, 0.1, 31.79], [-3.56, 2.49, 31.7], [-0.97, 3.71, 31.68], [-11.97, 6.26, 31.67], [-14.3, 5.22, 31.69], [-9.57, 4.79, 30.56], [-12.23, 3.77, 30.67], [-15.0, 2.34, 30.61], [-4.21, 7.55, 30.61], [-2.31, 3.18, 30.58], [-6.81, 6.11, 30.5], [-1.47, 1.28, 30.46], [-13.84, 7.21, 30.18], [-8.44, 2.29, 30.1], [-12.99, 5.3, 30.11], [-0.38, 6.18, 30.07], [-11.17, 0.96, 30.08], [-3.03, 4.76, 30.07], [-5.74, 3.6, 30.02], [-3.37, 2.24, 29.05], [-1.05, 3.29, 28.95], [-14.33, 4.75, 29.01], [-11.78, 6.0, 28.95], [-6.26, 0.56, 28.73], [-8.88, 7.17, 28.86], [-7.15, 6.61, 28.79], [-1.7, 1.35, 28.35], [-16.11, 0.96, 28.23], [-2.5, 7.36, 28.44], [-13.12, 2.17, 28.56], [-10.57, 3.26, 28.17], [-5.37, 5.68, 28.15], [-7.74, 4.71, 28.36], [-2.97, 4.64, 27.38], [-5.82, 3.13, 27.24], [-8.44, 1.99, 27.48], [-13.88, 7.23, 27.34], [-12.02, 2.52, 27.15], [-0.28, 5.81, 27.19], [-11.01, 0.99, 26.99], [-7.23, 6.58, 26.71], [-2.08, 1.99, 26.71], [-6.45, 4.72, 26.6], [-10.07, 5.78, 26.72], [-4.65, 0.33, 26.5], [-12.13, 4.14, 26.27], [-15.39, 3.32, 26.85], [-13.39, 1.86, 25.99], [-7.88, 4.1, 25.64], [-5.15, 5.14, 25.44], [-14.85, 6.25, 25.21], [-2.27, 6.61, 25.64], [-0.52, 6.07, 25.36], [-0.78, 4.4, 24.82]], "largest_force_eV_per_A": 0.05}, "notes_on_the_results": {"warnings": ["Ba₃W₂O₉'s bare levels, and so the dipole, are those of its partly filled plane, and may be far from a real surface's. So may the line-up, where the crystals hardly bond.", "The joined cell has rearranged, moving an atom of O in Ba₃W₂O₉ by 2.1 Å, and another search could end elsewhere."]}, "run_times": ["structure search with the learned potential PET-MAD and D3 (231 atoms): 1,113 s on 16 vCPUs (AMD EPYC).", "r²SCAN+rVV10 potentials and edges of a bulk crystal in our DFT code, 2 runs (3 to 28 atoms): 5 to 11 s each on 16 vCPUs (AMD EPYC, Intel Xeon).", "HSE06 band edges of a bulk crystal in our DFT code (3 atoms): 11 s on 16 vCPUs (AMD EPYC).", "HSE06 band edges of a bulk crystal in our DFT code (28 atoms): 9 s on 60 vCPUs (AMD EPYC).", "r²SCAN+rVV10 relaxation of a slab in our DFT code, 3 runs (63 to 231 atoms): 42 to 1,340 s each on 16 vCPUs (AMD EPYC, Intel Xeon).", "r²SCAN+rVV10 single point of a slab in our DFT code (231 atoms): 311 s on 60 vCPUs (Intel Xeon).", "r²SCAN+rVV10 single point of a slab in our DFT code, 2 runs (63 to 168 atoms): 69 to 206 s each on 16 vCPUs (AMD EPYC)."]}